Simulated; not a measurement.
{"property": "how strain changes a point defect's energies", "host": "wurtzite GaN", "formula": "GaN", "defect": "Mo on a site of Ga", "symbol": "Mo_Ga", "method": "Plane-wave PAW DFT, in a supercell of 300 sites with one k-point at Γ, Gaussian smearing of 0.01 eV and no symmetry, at 0 K and without vibrations, dispersion or spin–orbit coupling. Each charge starts from its own lowest site, structure and spin, which a search of many sites, rebonded shapes and random moves had found in r²SCAN and HSE06, without strain. HSE06 relaxed the atoms to 0.005 eV/Å without strain, and to 0.01 at each strain of the series. DD-r²SCAN and r²SCAN each moved the atoms again, without strain. Each method has its own lattice and elastic constants, and its cutoff's middle is 510 eV in HSE06, 570 eV in DD-r²SCAN and 570 eV in r²SCAN. DD-r²SCAN is a dielectric-dependent global hybrid on r²SCAN, whose 18.4% of exact exchange is the inverse of r²SCAN's optical permittivity. G₀W₀ gives only the slope of the host's gap, on r²SCAN's orbitals and lattice and among 6×6×2 k-points, and warned that its gap or screening isn't converged. Each relaxed cell was searched for lower electronic states, with an open shell's net spin held. A strained one starts from the unstrained structure and magnetic order, so another form may come lower under strain. Dipoles come from the stress less the perfect supercell's, averaged over the defect's own symmetry. Charged formation energies have Kumagai and Oba's correction, with r²SCAN's static permittivity and its slope in the strain. Their dipoles take the band edge's own slope, in place of the program's estimated offset.", "known_error": "Against measurements, and as a share of their mean size, HSE06 missed the volumes of 12 dopants in Si, Ge, GaAs and diamond by 20% on average, the pressure shifts of 16 levels in Si, Ge, GaAs and InP by 19%, and the traceless dipoles of 6 defects in Si and diamond by 26%, with every clear sign right. Most of those levels' shifts are largely the band's own. No other host was checked, and so no oxide or nitride.", "definitions": "Strain and stress are positive in tension. The conventional cell's a lies along x and its b in the plane of x and y, and tensors are listed as xx, yy, zz, yz, xz and xy. The elastic dipole is minus the formation energy's slope in the strain, with the atoms' chemical potentials fixed. The relaxation volume is that energy's slope in the pressure, where 1 Å³ is 6.24 meV/GPa. It's the crystal's change of volume at a fixed number of sites. An atom's listed neighbours are only its nearest, and may leave out bonds that are over about a tenth longer. A charged defect's values depend on where its electrons go, and have the Fermi level tied to the valence band's top unless they name the conduction band. Where a strain splits either edge, dipoles and slopes take its mean, while the series takes the highest valence state and the lowest conduction one. Under biaxial strain the crystal is a film on the named plane with a free face, and under uniaxial stress a bar along the named direction with free sides, both by linear elasticity. Slopes are for the printed orientation under each equivalent plane or direction. The series takes at each sign the one that lowers the energy most, as if the defect could turn. Each charge is oriented and turned by itself, so the difference of two charges' printed slopes needn't be a level's. The values hold only for the printed form and its copies under the host's symmetry. Any form on an unlike site or along an unlike bond (basal instead of along c, or the reverse) wasn't strained, though it can lie close in energy and have slopes of the other sign.", "notes": [], "host_crystal": {"space_group": "P6_3mc", "a_b_c_Å": {"HSE06": [3.185, 3.185, 5.178], "DD-r²SCAN": [3.171, 3.171, 5.157], "r²SCAN": [3.184, 3.184, 5.184]}, "volume_per_atom_Å3": {"HSE06": 11.37, "DD-r²SCAN": 11.23, "r²SCAN": 11.38}, "bulk_modulus_GPa": {"HSE06": 199, "DD-r²SCAN": 209, "r²SCAN": 196}, "elastic_constants_in_HSE06_GPa": {"C11": 368, "C12": 134, "C13": 96, "C33": 402, "C44": 101, "C66": 117}, "band_gap_eV": {"HSE06": 3.22, "DD-r²SCAN": 3.81, "r²SCAN": 2.37}, "gap_under_pressure_meV_per_GPa": {"HSE06": 38.6, "DD-r²SCAN": 37.6, "r²SCAN": 35.7, "G₀W₀": 46.2}, "dipole_to_add_per_unit_charge_for_the_conduction_band_in_HSE06_eV": [5.9, 5.9, 11.2, 0.0, 0.0, 0.0]}, "states": [{"charge": 3, "net_spin_μB": 0, "structure_in_HSE06": {"point_group_within_0.1_Å": "3m", "in_words": "One Mo has 4 N at 1.85 to 1.86 Å, and lies on a site of Ga, which in the perfect crystal has 4 neighbours at a mean 1.95 Å.", "nearest_atoms_Å": ["Mo 0.00 0.00 0.00", "N 0.00 0.00 1.85", "N 1.53 -0.88 -0.58", "N 0.00 1.77 -0.58", "N -1.53 -0.88 -0.58"]}, "Bader_charges_and_volumes_in_HSE06": "Mo +2.33 e and 10.8 Å³; the perfect host's Ga +1.69 e and 9.1 Å³; the perfect host's N -1.69 e and 13.7 Å³", "elastic_dipole_eV": {"HSE06": [13.2, 13.2, 2.4, 0.0, 0.0, 0.0], "DD-r²SCAN": [13.9, 13.9, 2.5, 0.0, 0.0, 0.0], "r²SCAN": [14.3, 14.3, 2.8, 0.0, 0.0, 0.0]}, "relaxation_volume_Å3": {"HSE06": 7.7, "DD-r²SCAN": 7.7, "r²SCAN": 8.6}, "relaxation_volume_with_the_Fermi_level_at_the_conduction_band_Å3": {"HSE06": 26.3, "DD-r²SCAN": 25.8, "r²SCAN": 25.7}, "slopes_of_the_formation_energy": {"meV_per_%_of_biaxial_strain": {"(0 0 1)": {"HSE06": -252, "DD-r²SCAN": -266, "r²SCAN": -273}}, "meV_per_%_of_strain_under_uniaxial_stress": {"[1 0 0], [1 1 0], [0 1 0]": {"HSE06": -86, "DD-r²SCAN": -89, "r²SCAN": -92}}}}, {"charge": 2, "net_spin_μB": 1, "structure_in_HSE06": {"point_group_within_0.04_Å": "m", "in_words": "One Mo has 4 N at 1.90 to 1.93 Å, and lies on a site of Ga, which in the perfect crystal has 4 neighbours at a mean 1.95 Å. The largest moments, in μB, are 0.74 on Mo.", "nearest_atoms_Å": ["Mo 0.00 0.00 0.00", "N 0.00 1.82 -0.54", "N 1.56 -0.95 -0.59", "N -1.56 -0.95 -0.59", "N 0.00 -0.01 1.93"]}, "Bader_charges_and_volumes_in_HSE06": "Mo +2.13 e and 11.7 Å³", "elastic_dipole_eV": {"HSE06": [8.6, 10.0, 1.1, 0.2, 0.0, 0.0], "DD-r²SCAN": [9.3, 10.8, 1.3, 0.2, 0.0, 0.0], "r²SCAN": [9.6, 11.0, 1.6, 0.1, 0.0, 0.0]}, "relaxation_volume_Å3": {"HSE06": 5.3, "DD-r²SCAN": 5.4, "r²SCAN": 6.1}, "relaxation_volume_with_the_Fermi_level_at_the_conduction_band_Å3": {"HSE06": 17.7, "DD-r²SCAN": 17.5, "r²SCAN": 17.5}, "slopes_of_the_formation_energy": {"meV_per_%_of_biaxial_strain": {"(0 0 1)": {"HSE06": -181, "DD-r²SCAN": -194, "r²SCAN": -199}}, "meV_per_%_of_strain_under_uniaxial_stress": {"[1 0 0]": {"HSE06": -52, "DD-r²SCAN": -56, "r²SCAN": -58}, "[1 1 0], [0 1 0]": {"HSE06": -66, "DD-r²SCAN": -70, "r²SCAN": -71}}}}, {"charge": 1, "net_spin_μB": 2, "structure_in_HSE06": {"point_group_within_0.04_Å": "3m", "in_words": "One Mo has 4 N at 1.97 to 2.02 Å, and lies on a site of Ga, which in the perfect crystal has 4 neighbours at a mean 1.95 Å. The largest moments, in μB, are 1.52 on Mo.", "nearest_atoms_Å": ["Mo 0.00 0.00 0.00", "N 1.64 -0.94 -0.56", "N 0.00 1.89 -0.56", "N -1.64 -0.94 -0.56", "N 0.00 0.00 2.02"]}, "Bader_charges_and_volumes_in_HSE06": "Mo +1.89 e and 12.7 Å³", "elastic_dipole_eV": {"HSE06": [7.7, 7.7, 1.9, 0.0, 0.0, 0.0], "DD-r²SCAN": [8.4, 8.4, 2.3, 0.0, 0.0, 0.0], "r²SCAN": [8.2, 8.2, 2.4, 0.0, 0.0, 0.0]}, "relaxation_volume_Å3": {"HSE06": 4.6, "DD-r²SCAN": 4.8, "r²SCAN": 5.1}, "relaxation_volume_with_the_Fermi_level_at_the_conduction_band_Å3": {"HSE06": 10.8, "DD-r²SCAN": 10.9, "r²SCAN": 10.8}, "slopes_of_the_formation_energy": {"meV_per_%_of_biaxial_strain": {"(0 0 1)": {"HSE06": -144, "DD-r²SCAN": -156, "r²SCAN": -154}}, "meV_per_%_of_strain_under_uniaxial_stress": {"[1 0 0], [1 1 0], [0 1 0]": {"HSE06": -49, "DD-r²SCAN": -53, "r²SCAN": -52}}}}], "levels": [{"transition": "(+3/+2)", "above_the_valence_band_eV": {"HSE06": 0.83, "DD-r²SCAN": 0.96, "r²SCAN": 0.45}, "growth_of_its_distance_from_the_valence_band_meV_per_GPa": {"HSE06": -15, "DD-r²SCAN": -14, "r²SCAN": -16}, "growth_of_its_distance_from_the_conduction_band_meV_per_GPa": {"HSE06": 54, "DD-r²SCAN": 52, "r²SCAN": 51}}, {"transition": "(+2/+1)", "above_the_valence_band_eV": {"HSE06": 1.25, "DD-r²SCAN": 1.35, "r²SCAN": 0.81}, "growth_of_its_distance_from_the_valence_band_meV_per_GPa": {"HSE06": -4, "DD-r²SCAN": -4, "r²SCAN": -6}, "growth_of_its_distance_from_the_conduction_band_meV_per_GPa": {"HSE06": 43, "DD-r²SCAN": 41, "r²SCAN": 41}}], "agreement_of_the_methods": "Each of the defect's volumes and slopes has 3 methods. Of the 17 that aren't close to zero, they agree on every sign, and their range is a median 8% of the largest size. They agree on the order of the charges' volumes.", "series_in_HSE06": {"hydrostatic_pressure": {"volume_change_%": [-1.5, 0.0, 1.5], "pressure_GPa": [3.09, 0.0, -2.88], "band_gap_eV": [3.341, 3.225, 3.11], "charge_+3": {"change_in_formation_energy_meV": [143, 0, -141], "the_same_at_the_conduction_band_meV": [491, 0, -486], "mean_distance_from_Mo_to_its_4_nearest_N_Å": [1.853, 1.857, 1.861]}, "charge_+2": {"change_in_formation_energy_meV": [99, 0, -96], "the_same_at_the_conduction_band_meV": [331, 0, -326], "mean_distance_from_Mo_to_its_4_nearest_N_Å": [1.91, 1.915, 1.92]}, "charge_+1": {"change_in_formation_energy_meV": [87, 0, -83], "the_same_at_the_conduction_band_meV": [203, 0, -198], "mean_distance_from_Mo_to_its_4_nearest_N_Å": [1.977, 1.984, 1.99]}, "(+3/+2)_above_the_valence_band_eV": [0.787, 0.831, 0.876], "(+2/+1)_above_the_valence_band_eV": [1.236, 1.247, 1.26]}, "biaxial_strain_on_(0 0 1)": {"strain_%": [-2.0, -1.0, 0.0, 1.0, 2.0], "stress_GPa": [-9.77, -4.71, 0.0, 4.37, 8.4], "volume_change_per_unit_strain": 1.52, "band_gap_eV": [3.321, 3.282, 3.225, 3.094, 2.944], "rise_of_the_valence_top_beyond_its_mean_slope_meV": [15, 4, 0, 62, 137], "charge_+3": {"change_in_formation_energy_meV": [526, 259, 0, -73, -118], "the_same_at_the_conduction_band_meV": [815, 430, 0, -466, -961], "mean_distance_from_Mo_to_its_4_nearest_N_Å": [1.848, 1.852, 1.857, 1.862, 1.867]}, "charge_+2": {"change_in_formation_energy_meV": [377, 185, 0, -61, -101], "the_same_at_the_conduction_band_meV": [569, 299, 0, -323, -663], "mean_distance_from_Mo_to_its_4_nearest_N_Å": [1.904, 1.91, 1.915, 1.921, 1.927]}, "charge_+1": {"change_in_formation_energy_meV": [294, 146, 0, -84, -156], "the_same_at_the_conduction_band_meV": [390, 203, 0, -215, -437], "mean_distance_from_Mo_to_its_4_nearest_N_Å": [1.969, 1.976, 1.984, 1.991, 1.999]}, "(+3/+2)_above_the_valence_band_eV": [0.681, 0.757, 0.831, 0.843, 0.847], "(+2/+1)_above_the_valence_band_eV": [1.165, 1.208, 1.247, 1.225, 1.193]}, "uniaxial_stress_along_[1 0 0]_unless_another_is_named": {"strain_%": [-1.0, 0.0, 1.0], "stress_GPa": [-3.15, 0.0, 3.02], "volume_change_per_unit_strain": 0.52, "band_gap_eV": [3.206, 3.225, 3.166], "rise_of_the_valence_top_beyond_its_mean_slope_meV": [39, 0, 36], "charge_+3": {"change_in_formation_energy_meV": [200, 0, 18], "the_same_at_the_conduction_band_meV": [143, 0, -159], "mean_distance_from_Mo_to_its_4_nearest_N_Å": [1.855, 1.857, 1.859]}, "charge_+2": {"direction": ["[1 0 0]", null, "[1 1 0]"], "change_in_formation_energy_meV": [128, 0, 0], "the_same_at_the_conduction_band_meV": [90, 0, -117], "mean_distance_from_Mo_to_its_4_nearest_N_Å": [1.914, 1.915, 1.918]}, "charge_+1": {"change_in_formation_energy_meV": [86, 0, -15], "the_same_at_the_conduction_band_meV": [67, 0, -74], "mean_distance_from_Mo_to_its_4_nearest_N_Å": [1.981, 1.984, 1.986]}, "(+3/+2)_above_the_valence_band_eV": [0.759, 0.831, 0.814], "(+2/+1)_above_the_valence_band_eV": [1.206, 1.247, 1.232]}}, "run_times": ["HSE06 relaxation and search for lower states of the perfect supercell, in the DFT code (300 atoms): 44 s on one H100.", "HSE06 relaxation and search for lower states, in the DFT code, 3 runs (300 atoms): 46 to 107 s each on one H200.", "HSE06 relaxations and searches for lower states under strain of the perfect supercell, in the DFT code, 4 runs (300 atoms): 83 to 145 s each on one H200.", "HSE06 relaxations and searches for lower states under strain, in the DFT code, 3 runs (300 atoms): 314 to 769 s each on one H200.", "DD-r²SCAN relaxation and search for lower states of the perfect supercell, in the DFT code (300 atoms): 58 s on one H200.", "DD-r²SCAN relaxation and search for lower states, in the DFT code, 3 runs (300 atoms): 61 to 111 s each on one H200.", "r²SCAN relaxation and search for lower states of the perfect supercell, in the DFT code (300 atoms): 103 s on 32 vCPUs (AMD EPYC).", "r²SCAN relaxation and search for lower states, in the DFT code, 3 runs (300 atoms): 102 to 573 s each on 32 vCPUs (AMD EPYC, Intel Xeon)."]}